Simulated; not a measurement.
{"material": "P6₃/mmc Cd(10-10) on P2₁/c Ca₃WO₆(001)", "family": "metals on semiconductors and insulators", "design": {"substrate": "Ca3WO6", "film": "Cd", "fit": 1}, "method": "One abrupt interface between two stoichiometric slabs in vacuum, at 0 K, with the film strained to the substrate. Each crystal was relaxed beforehand in r²SCAN+rVV10 in VASP. The learned potential PET-MAD ranked its faces and endings, and with D3 chose the arrangement, and but for a ferromagnet set the film's thinning and inner displacements and each slab's far face, which DFT holds as they are. r²SCAN+rVV10 in our DFT code (PAW, 480 eV, dipole correction) relaxed up to 6 Å on each side of the interface, and the same atoms of each slab alone, for up to three pairs of endings. The values are those of the pair with the highest work of separation less what its two cuts cost in the potential. Band edges are those of the unstrained bulk crystals in HSE06, plus any spin–orbit shift from r²SCAN in VASP, lined up by the atoms' potentials in each slab's middle, and followed to the interface along any field there.", "check_against_measurements": {"summary": "The barriers were compared with published measurements on 249 pairs, whatever face was measured and with a pair's two barriers related by its measured gap, and were 0.45 eV off for electrons and 0.53 for holes (root mean square), with the largest misses on wide gaps. Their differences between two substrates under one metal beat predicting none, though for electrons only narrowly without the gaps of over 5 eV, but those between two metals on one substrate didn't: they were 0.44 eV off against 0.38, though 70% of those measured at 0.2 eV or more had the right sign. The works were compared with those of 62 pairs, mostly from liquid drops on ceramics or glass and then raised by 28% (the median by which the solid metals' calculated surface energies exceed their liquids' measured surface tensions), and were 0.76 J/m² too high on average, most of all on nitrides, SiC and diamond, and their differences were worse than predicting none (1.04 against 0.54 J/m²). The dipole is unchecked. Where two metals' barriers were calculated to differ by 0.65 eV or more, the measured difference was typically a third of that, so a ranking of metals is the calculation's, and may not hold in real contacts. The 25 electron barriers that were calculated at 0.6 eV or less, with 1.5 eV or more for holes, were 0.5 eV too low on average. About a fifth of the library was added after this comparison: most of its magnets, ordered alloys and semimetals, every crystal of over 24 atoms, and those with Pr, Nd or a noble gas. Eleven electron barriers with those metals, seven of them Cr's, were then 0.77 eV off, or 0.43 without Cr on BN, which was 2.2 eV too low. Three more were stopped unfinished.", "properties": {"electron barrier": {"bar": "missed, with an error in a change of substrate of 0.63 eV, against a bar of 0.40 and 1.31 for predicting no change", "least_change_taken_as_resolved": "0.65 eV"}, "hole barrier": {"bar": "missed, with an error in a change of substrate of 0.80 eV, against a bar of 0.40 and 1.71 for predicting no change", "least_change_taken_as_resolved": "0.8 eV"}}, "failed": {"a barrier's change between two metals on one substrate": "an error of 0.44 eV, against a bar of 0.40 and 0.38 for predicting no change", "work of separation": "an error in a change of 1.04 J/m², against a bar of 0.45 and 0.54 for predicting no change"}}, "known_limit": "Against measurements of liquid metals on crystals with a gap, this method's works of separation did worse than predicting no change. They are those of ideal, clean faces, and can be many times the measured ones, above all on diamond, SiC and nitrides. Where a line on other endings gives only their values, their warnings weren't printed. Such an ending may have a field, charge in its bands, next to no gap or rearranged atoms, as about half of those in a test of junctions did.", "warnings": ["Nothing tests whether the two crystals would react, or whether this interface could be grown. Other faces, endings or oxygen contents can give very different values."], "caution": "Some of these results are doubtful; see the notes after them.", "substrate": {"formula": "Ca3WO6", "space_group": "P2_1/c", "lattice_lengths_A": [5.518, 5.811, 9.664], "face": "(001)", "cells_in_the_ending": 1, "outer_planes_before_relaxing": "Ca₂O, O at 0.4 Å, O₂ at 1.7 Å, CaW at 2.2 Å", "hse06_gap_eV": 4.62, "spin_orbit_coupling_included": true, "bare_ionisation_energy_eV": 6.13, "bare_electron_affinity_eV": 1.51}, "film": {"formula": "Cd", "space_group": "P6_3/mmc", "lattice_lengths_A": [2.981, 2.981, 5.549], "face": "(10-10)", "cells_in_the_ending": 1, "outer_planes_before_relaxing": "Cd, Cd at 0.9 Å, Cd at 2.6 Å", "bare_work_function_eV": 3.96}, "fit": "2 cells of Cd(10-10) on 1 of Ca₃WO₆(001), with [0001] along [100], in 32.1 Å² and 70 atoms; the film is strained by −0.5% and −2.5% in the plane and +2.3% along its normal", "values": {"electron_barrier_eV": 0.51, "hole_barrier_eV": 4.11, "work_of_separation_J_per_m2": 0.85, "shortest_distance_across_A": 2.18, "interface_dipole_eV": 1.94}, "standard_errors": {}, "definitions": {"electron_barrier_eV": "The substrate's conduction edge less the Fermi level.", "hole_barrier_eV": "The Fermi level less the substrate's valence edge.", "work_of_separation_J_per_m2": "The energy to part the interface into two relaxed slabs, with the film still strained.", "shortest_distance_across_A": "The shortest distance between an atom of the substrate and one of the film.", "interface_dipole_eV": "How far joining raises the film's levels against the substrate's, from where a common vacuum level puts them."}, "search": ["the learned potential PET-MAD, with D3's dispersion, relaxed 32 placings of 2 pairs of endings, and has a work of separation of 0.98 J/m² for this one", "Ca₃WO₆ ends, before relaxing and in one cell of its face, in Ca₂O, O at 0.4 Å, O₂ at 1.7 Å, CaW at 2.2 Å", "Cd ends, before relaxing and in one cell of its face, in Cd, Cd at 0.9 Å, Cd at 2.6 Å"], "other_endings": ["in the same DFT with Ca₃WO₆ ending in O₂, CaW at 0.6 Å, O₂ at 1.1 Å, Ca₂O at 2.5 Å, which ranks 0.25 J/m² behind: electron barrier 0.66 eV, hole barrier 3.96 eV, dipole +0.98 eV and work of separation 0.60 J/m²"], "bonding": "shortest distance across 2.18 Å (Cd–O, the film's atom first); contacts within 1.17 times their covalent radii and 0.7 Å of both atoms' shortest: Cd–O 3.1 per nm² at 2.18 Å, Cd–Ca 6.2 per nm² at 3.38–3.39 Å", "structure": {"cell_A": [[5.518, 0.0, 0.0], [0.0, 5.811, 0.0], [0.0, 0.0, 46.08]], "symbols": "O O Ca W O O O Ca Ca O O O Ca W O O O Ca Ca O O O Ca W O O O Ca Ca O O O Ca W O O O Ca Ca O O O Ca W O O O Ca Ca O Cd Cd Cd Cd Cd Cd Cd Cd Cd Cd Cd Cd Cd Cd Cd Cd Cd Cd Cd Cd", "substrate_atoms": 50, "positions_from_the_learned_potential_A": [[0.95, 4.42, 6.85], [1.64, 1.13, 7.38], [2.79, 3.07, 7.42], [0.29, 5.8, 7.82], [4.19, 4.71, 8.12], [4.6, 1.49, 8.01], [0.9, 5.41, 9.49], [3.06, 0.41, 9.48], [5.45, 3.16, 9.54], [2.24, 2.67, 9.72], [3.8, 4.5, 11.02], [4.4, 1.84, 11.1], [0.09, 5.79, 11.61], [2.84, 2.92, 11.53], [1.28, 3.92, 11.95], [1.94, 1.3, 12.12], [3.49, 3.22, 13.34], [0.18, 2.56, 13.49], [2.75, 5.46, 13.59], [4.96, 0.31, 13.74], [0.99, 4.21, 14.97], [1.65, 1.02, 15.13], [2.83, 2.91, 15.53], [0.07, 0.0, 15.53], [4.02, 4.8, 15.94], [4.67, 1.6, 16.1], [0.7, 5.5, 17.33], [2.91, 0.35, 17.48], [5.49, 3.25, 17.57], [2.18, 2.59, 17.72], [3.73, 4.51, 18.95], [4.38, 1.89, 19.11], [0.05, 0.0, 19.52], [2.81, 2.91, 19.52], [1.24, 3.92, 19.92], [1.89, 1.3, 20.08], [3.44, 3.23, 21.31], [0.12, 2.55, 21.42], [2.69, 5.46, 21.5], [4.91, 0.29, 21.72], [0.9, 4.15, 22.98], [1.61, 0.96, 23.1], [2.79, 2.91, 23.48], [0.02, 5.8, 23.51], [3.98, 4.77, 23.96], [4.61, 1.58, 24.07], [0.65, 5.49, 25.31], [2.8, 0.43, 25.31], [0.06, 3.24, 25.32], [2.15, 2.58, 25.6], [4.24, 3.51, 39.23], [1.48, 2.06, 38.82], [4.25, 2.06, 36.55], [1.5, 0.62, 35.93], [4.26, 3.52, 33.98], [1.5, 2.07, 33.12], [4.03, 1.91, 31.31], [1.16, 0.81, 30.48], [5.02, 3.02, 28.69], [2.37, 2.98, 27.7], [4.24, 0.61, 39.23], [1.48, 4.97, 38.82], [4.25, 4.97, 36.55], [1.5, 3.52, 35.93], [4.26, 0.61, 33.98], [1.5, 4.97, 33.12], [4.44, 4.82, 31.28], [1.78, 3.71, 30.44], [0.45, 0.02, 27.69], [3.31, 0.1, 28.62]], "relaxed_positions_A": [[0.95, 4.42, 6.85], [1.64, 1.13, 7.38], [2.79, 3.07, 7.42], [0.29, 5.8, 7.82], [4.19, 4.71, 8.12], [4.6, 1.49, 8.01], [0.9, 5.41, 9.49], [3.06, 0.41, 9.48], [5.45, 3.16, 9.54], [2.24, 2.67, 9.72], [3.8, 4.5, 11.02], [4.4, 1.84, 11.1], [0.09, 5.79, 11.61], [2.84, 2.92, 11.53], [1.28, 3.92, 11.95], [1.94, 1.3, 12.12], [3.49, 3.22, 13.34], [0.18, 2.56, 13.49], [2.75, 5.46, 13.59], [4.96, 0.31, 13.74], [0.99, 4.21, 14.97], [1.65, 1.02, 15.13], [2.83, 2.91, 15.53], [0.07, 0.0, 15.53], [4.02, 4.8, 15.94], [4.67, 1.6, 16.1], [0.7, 5.5, 17.33], [2.91, 0.35, 17.48], [5.49, 3.25, 17.57], [2.18, 2.59, 17.72], [3.73, 4.51, 18.95], [4.38, 1.89, 19.11], [0.05, 0.0, 19.52], [2.81, 2.91, 19.52], [1.24, 3.92, 19.92], [1.89, 1.3, 20.08], [3.44, 3.22, 21.3], [0.12, 2.55, 21.44], [2.7, 5.46, 21.54], [4.91, 0.3, 21.7], [0.91, 4.17, 22.94], [1.6, 0.99, 23.09], [2.79, 2.92, 23.5], [0.02, 5.8, 23.51], [3.96, 4.8, 23.94], [4.61, 1.59, 24.07], [0.65, 5.47, 25.28], [2.78, 0.44, 25.33], [0.04, 3.23, 25.37], [2.13, 2.58, 25.59], [4.25, 3.6, 39.22], [1.5, 2.15, 38.8], [4.27, 2.14, 36.54], [1.51, 0.7, 35.91], [4.27, 3.6, 33.96], [1.51, 2.15, 33.11], [4.05, 2.0, 31.33], [1.23, 0.86, 30.53], [5.01, 2.95, 28.7], [2.34, 2.89, 27.75], [4.25, 0.69, 39.22], [1.5, 5.05, 38.8], [4.27, 5.05, 36.54], [1.51, 3.6, 35.91], [4.27, 0.7, 33.96], [1.51, 5.06, 33.11], [4.44, 4.91, 31.28], [1.75, 3.76, 30.47], [0.52, -0.12, 27.82], [3.35, 0.1, 28.64]], "largest_force_eV_per_A": 0.039}, "notes_on_the_results": {"warnings": ["The interface has rearranged, moving an atom of Cd in Cd by 2.2 Å. The work includes that, and another search could end elsewhere."]}, "run_times": ["structure search with the learned potential PET-MAD and D3 (70 atoms): 189 s on 16 vCPUs (AMD EPYC).", "r²SCAN+rVV10 potentials and edges of a bulk crystal in our DFT code (20 atoms): 10 s on 16 vCPUs (Intel Xeon).", "HSE06 band edges of a bulk crystal in our DFT code (20 atoms): 14 s on 60 vCPUs (Intel Xeon).", "r²SCAN+rVV10 relaxation of a slab in our DFT code, 5 runs (20 to 70 atoms): 43 to 832 s each on 16 vCPUs (AMD EPYC, Intel Xeon).", "r²SCAN+rVV10 single point of a slab in our DFT code, 5 runs (20 to 70 atoms): 43 to 156 s each on 16 vCPUs (AMD EPYC, Intel Xeon)."]}